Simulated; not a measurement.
{"series": "Core-level shifts of the host's atoms around a guest on a site of Hf next to F on a site of O in Hf₀.₅Zr₀.₅O₂ in hafnia's polar orthorhombic form, with Hf and Zr in alternate (001) planes", "what_changes": "the guest and the charge, and with them at times the shape or the kind of site", "about": "These values are gathered from the members' own records, and the series may have further members that aren't given here. A pair of members is compared in the methods that have both. The methods disagree on it if two put it in opposite orders, each by more than any stated margin, and it's otherwise too close to tell if one is within that margin. Signs are counted likewise. A percentage is null where the mean size is within the margin. Agreement between methods doesn't show that they're right.", "quantities": [{"quantity": "the Hf 4f shift of the defect's own Hf, or else of the one whose bonds it changes most, or if our count of bonds finds none, of the one within 5.5 Å that has the largest initial-state shift, against its own site in the perfect crystal (or, if it's on none, the mean of the sites), in eV", "methods_and_checks": ["Each is a ΔSCF shift in VASP, with a whole core hole, on r²SCAN's structure in a cell of 144 sites, and is positive for a higher binding energy. A small v is a vacancy. This method missed its lab check: r²SCAN's shifts of hosts' atoms were a mean 56% off those measured for the same bonds at surfaces, at interfaces and in films, mostly too large at charged defects and too small at neutral ones, and its shifts of guests were 89% off. That of Si–H in silicon had the wrong sign, and no metal's line was checked. In our tests on a few gas molecules, this PAW file for Hf, with its frozen core, made Hf 4f shifts from the HfO₂ molecule's line about 0.3 eV (19%) larger than all-electron ΔSCF's in PySCF."], "members": [{"member": "Al_Hf–F_O(-2)", "note": "The Hf is on or near a site of its own, 2.4 Å from the nearest part of the defect, and has 6 O at 2.01 to 2.25 Å and 1 F at 2.37 Å. The site of O that holds F is of kind 3 of 4, which has 2 Hf at 2.04 to 2.13 Å and 1 Zr at 2.17 Å in the perfect crystal. With the hole the lowest empty level lies only 0.08 eV in r²SCAN and 0.06 eV in PBEsol above the highest filled one, at this k-point, and the far atoms feel only part of the charge that they do of a hole in the perfect crystal (57% in r²SCAN and 58% in PBEsol). So some charge may have fallen towards that hole, or another final state may lie close by, and this shift is less sure.", "r²SCAN": -0.41, "PBEsol": -0.37}, {"member": "Al_Hf–F_O(0)", "note": "The Hf is on or near a site of its own, 2.4 Å from the nearest part of the defect, and has 6 O at 2.01 to 2.25 Å and 1 F at 2.39 Å. The site of O that holds F is of kind 3 of 4, which has 2 Hf at 2.04 to 2.13 Å and 1 Zr at 2.17 Å in the perfect crystal. Another Hf's initial-state shift in r²SCAN is the other way, -0.27 eV against this one's +0.19.", "r²SCAN": 0.21, "HSE06": 0.24, "PBEsol": 0.2}], "agreement": {"margin": 0.1, "all methods": {"on_each_member's_sign": {"agree": 2, "disagree": 0}, "on_each_pair's_order": {"agree": 1, "disagree": 0}}, "PBEsol against r²SCAN": {"on_each_member's_sign": {"agree": 2, "disagree": 0}, "on_each_pair's_order": {"agree": 1, "disagree": 0}, "mean_difference": 0.015, "mean_absolute_difference_as_percent_of_the_mean_size": 8.1, "mean_absolute_difference_in_changes_between_members_as_percent_of_their_mean_size": 8.1}}}]}